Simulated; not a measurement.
{"formula": "RuNb4S8", "space_group": "P6_3/mmc", "property": "magnetic ground state among collinear orders", "method": {"name": "r²SCAN", "program": "dft", "known_error": "On metals with no moment on V to Ni or in an f shell in our tests, it told rightly whether a magnet has a net moment or is an antiferromagnet in 4 of 7, gave moments to 7 of 18 that have no magnetic order, and made weak magnets' moments several times too large. Its competing phases and elements may have used any of our builds. Put on one zero, their energies agreed within 0.13 meV per atom in nine of ten, but about one magnetic run in fifty ended in another state."}, "values": {"magnetic_order": "none", "kind_of_order_is_decided_in_this_method": true, "net_moment_μB_per_formula_unit": 0.0}, "structure": {"cell": {"a": 6.676, "c": 11.955}, "sites": [["Ru", "2a", 0, 0, 0], ["Nb", "2b", 0, 0, 0.25], ["Nb", "6h", 0.4933, 0.9866, 0.25], ["S", "4f", "1/3", "2/3", 0.1159], ["S", "12k", 0.1657, 0.3314, 0.6204]], "relaxed_in": "r²SCAN", "starting_structure": "a guess, made by putting other elements into another crystal's structure, and relaxing or resizing it with learned potentials"}, "ground_state": {"method": "r²SCAN", "program": "dft", "energy_above_hull_meV_per_atom": 0}, "notes_on_the_results": {"notes": ["No lower state came from starting with parallel or opposed spins."]}}